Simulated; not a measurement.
{"series": "Adsorption of Hacac on NHx-ended nitrides", "what_changes": "the nitride", "about": "These values are gathered from the members' own records, and the series may have further members that aren't given here. A pair of members is compared in the methods that have both. The methods disagree on it if two put it in opposite orders, each by more than any stated margin, and it's otherwise too close to tell if one is within that margin. Signs are counted likewise. A percentage is null where the mean size is within the margin. Agreement between methods doesn't show that they're right.", "quantities": [{"quantity": "adsorption energy, in eV", "methods_and_checks": ["Plane-wave PAW DFT, with one adsorbate in a periodic slab's cell. A learned potential proposed the poses, r²SCAN+rVV10 relaxed the best, and the other functionals took its lowest structure, which they relaxed again on metals and left as it was elsewhere, so another form may be lower in them. Each value is for the lowest structure found in which the adsorbate stays whole, counted from the clean slab and the free adsorbate, and is negative for binding. A member that reacted in every start, or in effect in its lowest structure, is missing. Reactions weren't searched for and no barrier was calculated, so a member with no remark on a lower product may be only metastable too. Members can also differ in their cell, as each one's coverage shows, and unlike surfaces in their slab's thickness and in how fully they're ended."], "members": [{"member": "AlN(0001), with NH₂ on three in four of the top Al atoms and NH₃ on the rest", "note": "1.0 per nm²; no bond to the surface; its class is unchecked against measurements", "r²SCAN+rVV10": -0.62, "rev-vdW-DF2": -0.52, "RPBE-D3": -0.57, "HSE06-D3": -0.58, "ωB97M-V": -0.67}, {"member": "β-Si₃N₄(0001) with 6.0 NH₂ and 6.0 NH per nm²", "note": "0.7 per nm²; no bond to the surface; the search also met a lower product of a reaction, at -0.57 eV in r²SCAN+rVV10; its class is unchecked against measurements", "r²SCAN+rVV10": -0.54, "rev-vdW-DF2": -0.46, "RPBE-D3": -0.54, "HSE06-D3": -0.54, "ωB97M-V": -0.57}, {"member": "TiN(111), with a full layer of NH in the places of the next N", "note": "1.1 per nm²; no bond to the surface; its class is unchecked against measurements", "r²SCAN+rVV10": -0.63, "rev-vdW-DF2": -0.53, "vdW-DF2": -0.54}, {"member": "GaN(0001), with NH₂ on three in four of the top Ga atoms and NH₃ on the rest", "note": "1.0 per nm²; no bond to the surface; its class is unchecked against measurements", "r²SCAN+rVV10": -0.64, "rev-vdW-DF2": -0.52, "RPBE-D3": -0.57, "HSE06-D3": -0.59, "ωB97M-V": -0.68}, {"member": "θ-TaN(0001), with a full layer of NH in the places of the next N", "note": "1.1 per nm²; no bond to the surface; its class is unchecked against measurements", "r²SCAN+rVV10": -0.65, "rev-vdW-DF2": -0.53, "vdW-DF2": -0.55}], "agreement": {"margin": 0.05, "all methods": {"on_each_member's_sign": {"agree": 5, "disagree": 0}, "on_each_pair's_order": {"agree": 2, "disagree": 0, "too_close_to_tell": 8}}, "rev-vdW-DF2 against r²SCAN+rVV10": {"on_each_member's_sign": {"agree": 5, "disagree": 0}, "on_each_pair's_order": {"agree": 4, "disagree": 0, "too_close_to_tell": 6}, "mean_difference": 0.104, "mean_absolute_difference_as_percent_of_the_mean_size": 16.9, "mean_absolute_difference_in_changes_between_members_as_percent_of_their_mean_size": null}, "RPBE-D3 against r²SCAN+rVV10": {"on_each_member's_sign": {"agree": 3, "disagree": 0}, "on_each_pair's_order": {"agree": 0, "disagree": 0, "too_close_to_tell": 3}, "mean_difference": 0.04, "mean_absolute_difference_as_percent_of_the_mean_size": 6.7, "mean_absolute_difference_in_changes_between_members_as_percent_of_their_mean_size": 70.0}, "HSE06-D3 against r²SCAN+rVV10": {"on_each_member's_sign": {"agree": 3, "disagree": 0}, "on_each_pair's_order": {"agree": 0, "disagree": 0, "too_close_to_tell": 3}, "mean_difference": 0.03, "mean_absolute_difference_as_percent_of_the_mean_size": 5.0, "mean_absolute_difference_in_changes_between_members_as_percent_of_their_mean_size": 50.0}, "ωB97M-V against r²SCAN+rVV10": {"on_each_member's_sign": {"agree": 3, "disagree": 0}, "on_each_pair's_order": {"agree": 2, "disagree": 0, "too_close_to_tell": 1}, "mean_difference": -0.04, "mean_absolute_difference_as_percent_of_the_mean_size": 6.7, "mean_absolute_difference_in_changes_between_members_as_percent_of_their_mean_size": 20.0}, "vdW-DF2 against r²SCAN+rVV10": {"on_each_member's_sign": {"agree": 2, "disagree": 0}, "on_each_pair's_order": {"agree": 0, "disagree": 0, "too_close_to_tell": 1}, "mean_difference": 0.095, "mean_absolute_difference_as_percent_of_the_mean_size": 14.8, "mean_absolute_difference_in_changes_between_members_as_percent_of_their_mean_size": null}}}]}